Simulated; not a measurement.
{"formula": "RbLuSe4", "space_group": "P4/nbm", "property": "effective masses", "method": {"name": "r²SCAN+rVV10 without spin–orbit coupling or phonons, as the bare bands' conductivity masses, averaged over each edge's carriers at 300 K", "program": "The DFT code and BoltzTraP2 26.3.1"}, "notes": ["A carrier's mass is the harmonic mean over directions.", "The distance to the next band is the least at one k-point, among the states within 0.1 eV of the edge.", "Values are capped at 50 mₑ. A heavier mass is only rough, and the interpolation's noise can make it far too light.", "Coordinates of k are in the reciprocal axes of the conventional cell."], "caution": "Some of these results are doubtful; see the notes after them.", "values": {"electron_mass_mₑ": 0.49, "electron_masses_by_direction_mₑ": {"in the ab plane": 0.35, "along c": 3.5}, "electron_density_of_states_mass_mₑ": 2.1, "effective_density_of_conduction_states_at_300_K_per_cm3": 7.7e+19, "conduction_bottom_at": "near k = (0.27, 0.27, 0.03)", "distance_to_the_next_conduction_band_eV": 0.25, "hole_mass_mₑ": 0.44, "hole_masses_by_direction_mₑ": {"in the ab plane": 0.3, "along c": "over 50"}, "hole_density_of_states_mass_mₑ": 1.1, "effective_density_of_valence_states_at_300_K_per_cm3": 2.8e+19, "valence_top_at": "Γ", "distance_to_the_next_valence_band_eV": 0.8}, "structure": {"origin_choice": 2, "cell": {"a": 6.183, "c": 8.446}, "sites": [["Rb", "2a", 0.25, 0.25, 0], ["Lu", "2b", 0.25, 0.25, 0.5], ["Se", "8m", 0.1125, 0.8875, 0.303]], "relaxed_in": "r²SCAN+rVV10", "starting_structure": "a guess, made by putting other elements into a structure that a learned potential had relaxed, and scaling its cell"}, "ground_state": {"method": "r²SCAN+rVV10", "program": "dft", "energy_above_hull_meV_per_atom": 8, "magnetic_order": "none"}, "notes_on_the_results": {"notes": ["Holes, whose edge lies at Γ: 0.30 mₑ in the ab plane and 73 along c, with a harmonic mean of 0.44. Their density-of-states mass, with all bands and valleys, is 1.06 mₑ. At the edge's own wavevector, the next band lies 0.88 eV lower. Among the states within 0.1 eV of the edge, that vertical distance falls to about 0.80 eV.", "The gap of these bands, 0.63 eV, is well under HSE06's with spin–orbit coupling, 1.11, so a light band's mass is probably too light.", "The remaining notes are on the crystal's structure and ground state.", "At its size, the gap in r²SCAN+rVV10 is typically 20 to 40% too narrow, by our tests, and can be under half the real one."], "on_the_method": {"known_error": "These bands' gap is far from HSE06's, which our tests don't cover, and a light band's mass can then be off by a factor of two or more."}}, "run_times": {"this_property": ["r²SCAN+rVV10 single point with band energies, 6 runs (12 atoms, 72 k-points): from 16 s (bands at 30 k-points) to 42 s (bands at 320 k-points) on 16 vCPUs (Intel Xeon), summing to 2.9 min.", "r²SCAN+rVV10 single point with band energies (12 atoms, 72 k-points, bands at 1 k-point): 17 s on 4 vCPUs (Intel Xeon).", "BoltzTraP2, band interpolation and Boltzmann transport (12 atoms, 5 bands, 687 irreducible k-points): 21 s on 4 vCPUs (AMD EPYC).", "Together these used 49 vCPU-minutes."]}}